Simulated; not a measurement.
{"property": "local vibrational modes of a defect", "host": "monoclinic ZrO₂", "formula": "ZrO2", "defect": "Cl on a site of O paired with Si on a site of Zr", "symbol": "Cl_O–Si_Zr", "charge": "+1", "space_group_of_the_host": "P2_1/c", "series": ["Local modes of Si on a site of Zr paired with another defect, in monoclinic ZrO₂", "Local modes of Cl_O–Si_Zr in monoclinic ZrO₂, by charge", "Local modes of Cl_O–Si_Zr(+1) across hosts"], "method": "Every value is calculated by DFT, and not measured, in the plane-wave PAW program VASP 6.6.1, and is in the meta-GGA r²SCAN unless it's under another method's name. The cell has 72 sites, on the lattice of r²SCAN in our DFT code, with one mean-value k-point, a cutoff of 500 eV and the PAW files Cl_GW, O_GW_new, Si and Zr_sv_GW. Its charge has a uniform background, and its forces no correction for that. Each run began with a rough one in PBEsol, from neutral atoms, whose mismatch in charge can set off a BRMIX warning there. The form and spin that it starts from were the lowest at this charge in HSE06, in a search of many sites, shapes and spins in our DFT code, on an earlier build, in which this charge is stable for some Fermi levels. That leaves out states whose carrier spreads into the host's bands. Such a search misses a lower form in about 4% of cases. r²SCAN relaxed that start, and moved the light atom (Si#1) by ±0.02 Å along three axes. The other force constants began as the perfect supercell's in r²SCAN, with guessed springs for new bonds. Those that a local mode needs were then calculated, by further moves along it, until at least 95% of it lay along calculated moves. That analysis is by our own code. To compare methods, the screened hybrid HSE06 and the GGAs PBEsol and RPBE were each set to relax the defect in that cell, and to move one light atom there along its stiffest axis. All keep that one lattice. Each method's own would change its values. There is no dispersion term, spin–orbit coupling, temperature or zero-point expansion of the lattice.", "lab_check": "For modes of heavier atoms, r²SCAN passed a check against 45 measured lines in semiconductors, with none in an oxide. It found no mode for one. Its harmonic values of the rest were 2.0% off on average and 9% at worst, and its changes between defects in one host were 8% off, with the right sign in 269 of the 270 that were over 3%. HSE06 was about 2% off, and PBEsol and RPBE 3 to 4% too low. Over both H and heavier atoms, 45 isotope shifts were 4.6% off. Most of the measured lines were read in abstracts, reviews and tables, and no mode in a gap of the host's bands was among them.", "known_error": "In 95 defects in oxides, nitrides and other crystals with wide gaps, a cell of about twice this size changed local modes by 0.5% on average and 2.6% at most, but for one that relaxed otherwise. A 2×2×2 k-mesh changed those of about 120 defects by 0.2% on average and 3% at most. Harder PAW files at 950 eV changed 115 defects' modes by 0.5% on average and 7% at most. Moving every atom changed three defects' by at most 0.2%. A mode near a band's edge can count as local in one cell and not in another, and one can be missed if it's weakly localised, above all in a gap, or if it lies mostly on a displaced neighbour. Under 1,000 cm⁻¹ HSE06's values, which come from its forces, are now and then rough. ", "definitions": "A local mode here lies outside the perfect crystal's phonon bands (over 1% above their top, or in a gap and 2.5% clear of them), and has at least 30% of its kinetic energy on the light atoms and their neighbours. The defect's other atoms may have modes of their own, which are given apart, and only where they were calculated and lie over 2% above the bands. The point group is that of the atoms within about 3 Å of the defect, to 0.05 Å. Modes that it makes degenerate are given as one, at their mean, since the cell's shape and its k-points can split them, and can lower the point group too. Wavenumbers are harmonic unless they're called anharmonic, and are for each element's commonest isotope. Whether a mode shows in infrared absorption or Raman scattering isn't calculated. A light atom's force constants and own wavenumbers are with every other atom held, along its three principal axes, and aren't lines of a spectrum. Its quartiles are those of the wavenumbers among which its kinetic energy along that axis is shared once all atoms move. Inside the host's bands these are rough, since they rest mostly on the perfect crystal's force constants, and are no sharp lines. A small v is a vacancy.", "notes": ["In its shape's description a list of an atom's neighbours stops at twelve, so more can lie within its range of lengths."], "structure_in_r²SCAN": {"shape": "One Si lies 0.68 Å from a 7-fold site of Zr, with 5 O at 1.72 to 1.87 Å and 1 Cl at 2.33 Å. One Cl lies 0.33 Å from a 3-fold site of O, with 1 Si at 2.33 Å, 2 Zr at 2.51 to 2.54 Å and 9 O at 2.70 to 3.04 Å. Those two atoms are 2.33 Å apart.", "point_group": "C1", "atoms_Å": {"Si#1": "0.000 0.000 0.000", "O#2": "0.950 1.170 -0.827", "O#3": "-1.566 0.781 0.063", "O#4": "0.610 0.682 1.539", "O#5": "-0.683 -0.826 -1.475", "O#6": "1.333 -1.280 -0.311", "Cl#7": "-1.117 -1.770 1.019"}, "largest_force_left_eV/Å": 0.005}, "electrons_in_r²SCAN": {"net_spin_μB": 0, "least_gap_within_one_spin_at_the_k_point_eV": 4.33, "energies_of_other_net_spins_above_it_unrelaxed_eV": {"2 μB": 4.35}}, "top_of_the_host's_phonon_bands_in_r²SCAN": "806 cm⁻¹, from the force constants of a perfect cell of 144 sites. Those lack the long-range field of the longest longitudinal optical waves, which may lie higher, or in a gap. Without that field a gap among the optical bands can also close, and a mode in it then isn't listed.", "local_modes": "In r²SCAN none was found about Si#1, whose motion is shared among the host's own modes, or only weakly localised.", "light_atoms_in_r²SCAN": [{"atom": "Si#1", "neighbours_Å": {"O#2": 1.719, "O#3": 1.751, "O#4": 1.791, "O#5": 1.823, "O#6": 1.874, "Cl#7": 2.328}, "principal_axes": [{"axis": "-0.82 -0.52 0.24", "force_constant_eV/Å²": 28.7, "own_wavenumber_cm⁻¹": 528, "quartiles_cm⁻¹": [390, 490, 650]}, {"axis": "0.40 -0.23 0.89", "force_constant_eV/Å²": 22.1, "own_wavenumber_cm⁻¹": 464, "quartiles_cm⁻¹": [330, 440, 550]}, {"axis": "0.40 -0.82 -0.40", "force_constant_eV/Å²": 20.5, "own_wavenumber_cm⁻¹": 446, "quartiles_cm⁻¹": [360, 410, 510]}]}], "own_wavenumber_of_Si#1_along_its_stiffest_axis": {"by_method_cm⁻¹": {"r²SCAN": 528, "HSE06": 529, "PBEsol": 510, "RPBE": 515}, "methods'_range_as_%_of_their_mean": 3.6}, "bonds_by_method_Å": {"mean from Si#1 to O#2 and O#3": {"r²SCAN": 1.735, "HSE06": 1.739, "PBEsol": 1.749, "RPBE": 1.744}}, "host_crystal": {"primitive_cell_Å": ["5.1534 0.0000 -0.0098", "0.0000 5.2249 0.0000", "-0.8617 0.0000 5.2606"], "supercell_matrices": {"72 sites": [[-1, 1, 1], [-1, -1, 1], [1, 0, 2]]}}, "run_times": ["r²SCAN relaxation, force constants and local modes, in VASP, in the small cell (72 atoms): 1,166 s on 16 vCPUs (AMD EPYC).", "HSE06 relaxation and displacements, in VASP, in the small cell (72 atoms): 2,630 s on 32 vCPUs (AMD EPYC).", "PBEsol relaxation and displacements, in VASP, in the small cell (72 atoms): 431 s on 16 vCPUs (AMD EPYC).", "RPBE relaxation and displacements, in VASP, in the small cell (72 atoms): 666 s on 16 vCPUs (Intel Xeon).", "r²SCAN single point at another spin, in VASP, in the small cell (72 atoms): 193 s on 16 vCPUs (AMD EPYC)."]}